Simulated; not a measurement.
{"reaction": "RhCl3 + H → RhCl2 + HCl", "what": "Abstraction in the gas: H takes Cl from Rh.", "about": "One reaction of two uncharged molecules in the gas. The first is a precursor for atomic layer or chemical vapour deposition, a fragment of one or the product of its earlier exchanges, and the other a co-reactant, etchant, by-product or radical that it may meet. Such reactions run where doses overlap, and are only analogues of those on a surface. The reaction was listed by rule, so the same pair may react faster in another way, and its molecules may never have been made. Each is taken as a monomer, though some, such as BH3 and many of Al's, dimerise. Formulas show which atoms are joined, and no multiple bonds.", "method": {"program": "PySCF 2.15.1, in Gaussian basis sets with density fitting. Elements beyond Kr have scalar-relativistic core potentials, and lighter ones no relativity.", "search": "The learned potential OrbMol-v2 searched each molecule's shapes, conformers and spins. It sought the path from random guesses with the bonds half made, and by drawing the free molecules together, and followed each saddle down on both sides. Isomers of one complex are taken to interconvert freely.", "structures": "The lowest few forms of each molecule and the lowest path's saddles were relaxed in ωB97X-D3(BJ), in def2-TZVP with def2-SVP on C and H. So were that path's intermediates, and the reactants' complex and the deepest one where the potential binds them by over 34 kJ/mol, in one whole spin. That functional also gave the harmonic vibrations (by finite differences), the dipoles, the Mayer bond orders and the Hirshfeld charges, whose free atoms are spherical, spin-restricted Hartree–Fock ones.", "energies": "Single points on those structures in def2-TZVPD, with no counterpoise correction. ωB97M-V is the main method, and each molecule has the spin that is lowest in it. Open shells are unrestricted, and so is a singlet saddle, pair's complex or molecule with a partly filled d shell, where ωB97X-D3(BJ) finds that lower. Those states were tested for stability only in that functional, from which the others start. The d⁰ molecules of Cr, Ru and Os were tested too, unless a doubt says otherwise, but are taken as open shells only where all four functionals prefer that by 8 kJ/mol or more, since exact exchange favours it. Other singlet molecules are restricted and untested. r²SCAN has no exact exchange, and usually puts barriers too low. Spin–orbit coupling is left out, but for the levels of free O, OH and halogen atoms, which are from separate first-order PBE0 runs in our DFT code.", "CCSD(T)": "On restricted Hartree–Fock orbitals with a frozen core, in def2-TZVPP, plus MP2's change on going to def2-QZVPP. It isn't extrapolated to a complete basis. Transition metals' outer s and p shells, and the d shells of Ga to Br and In to I, are correlated in these valence bases with no counterpoise correction, which overbinds their saddles and complexes (by up to 26 kJ/mol, or 39%, in a few tests in MP2).", "thermal_terms": "Ideal gases at 1 bar, of rigid rotors with unscaled harmonic vibrations, each in one conformer. The entropy of modes under about 100 cm⁻¹ is damped by Grimme's formula. All the methods share these terms.", "rates": "Transition-state theory from the free reactants over each saddle, with Eckart's tunnelling. That is in series with their meeting, as hard spheres 5 Å across, and with the products' parting, by detailed balance with such a meeting (or for a single product, with its falling apart at kT/h). They're forward rates, in the limit of high pressure, with any complex in a steady state. An error of 10 kJ/mol changes one eightfold at 300 °C. The shared entropies' error can be tenfold too, and isn't in the spread."}, "known_errors": ["Against measurements on small molecules, ωB97M-V missed three of our five marks. Its reaction enthalpies are off by 7 kJ/mol on average (8%) in 27 cases with no transition metal, which passed, and by 20 (24%) in 14 with one, which missed. Its 16 rates of abstraction are off threefold on average, which passed. Its 12 other rates are off twentyfold, and their changes between like cases by 106%, which missed. The worst are its only two of transition metals: Ti(NMe2)4 with NH3 is ten million times too slow, for no known reason, and Fe(CO)4 with H2, which changes spin, 20,000 times too fast. Its 20 activation energies are off by 7 kJ/mol (42%), which missed. In that order CCSD(T), which lacks that Ti case, is off by 6%, 16%, elevenfold, eightfold and 21%. Four more cases have no calculated rate. Nearly all the rates are of silanes and germanes, and none is of Mo, W, Ru, Rh or Ir, nor of an exchange between centres, a silylation, an addition to an oxo or a transfer of O.", "In 47 random cases with a rate, most of them small, a separate search from other random starts gave one over ten times higher in 1 (2%), by 300,000 times, and over ten times lower in 2.", "DFT refines only the potential's lowest saddle for a stage, unless that fails. "], "molecules": {"RhCl3": {"spin": "singlet", "other_spins_over_it_kJ_mol": {"triplet": {"ωB97M-V": 8.6, "PW6B95-D3(BJ)": -3.1, "PBE0-D3(BJ)": -10.5, "r²SCAN-D4": -22.6}, "quintet": {"ωB97M-V": 30.4, "PW6B95-D3(BJ)": 22.2, "PBE0-D3(BJ)": 11.1, "r²SCAN-D4": -10.9}}, "reacting_bonds": ["Rh–Cl 2.16 Å, order 1.09"], "charges_e": ["Rh +0.47"], "dipole_D": 2.44, "symmetry_number": 3}, "H": {"spin": "doublet", "dipole_D": 0.0, "symmetry_number": 1}, "RhCl2": {"spin": "quartet", "other_spins_over_it_kJ_mol": {"doublet, as one determinant that mixes spins (⟨S²⟩ is 1.76 in ωB97M-V), so the pure spin's gap can be far from this": {"ωB97M-V": 49.8, "PW6B95-D3(BJ)": 37.3, "PBE0-D3(BJ)": 37.6, "r²SCAN-D4": 32.6}}, "charges_e": ["Rh +0.49"], "dipole_D": 0.04, "symmetry_number": 2}, "HCl": {"spin": "singlet", "reacting_bonds": ["H–Cl 1.28 Å, order 0.99"], "dipole_D": 1.26, "symmetry_number": 1}}, "reaction_enthalpy_at_298_K_kJ_mol": {"ωB97M-V": -244.7, "PW6B95-D3(BJ)": -231.1, "PBE0-D3(BJ)": -229.3, "r²SCAN-D4": -203.7, "CCSD(T)": -230.2, "range": "41.0 kJ/mol, 18% of their mean size", "signs": "agree"}, "of_which_zero_point_kJ_mol": 13.8, "reaction_entropy_at_298_K_J_mol_K": 29.6, "ωB97M-V_reaction_free_energy_at_1_bar_kJ_mol": {"100 °C": -255.6, "200 °C": -258.2, "300 °C": -260.5, "400 °C": -262.7}, "paths": [{"whole_spin": "doublet", "tries": 336, "path": "The lowest found. A lower one may exist.", "stages": [{"saddle_between": "the reactants' complex and the products' complex, by descents in DFT", "imaginary_mode_cm-1": "768i", "enthalpy_over_the_free_reactants_at_298_K_kJ_mol": {"ωB97M-V": -198.6, "PW6B95-D3(BJ)": -202.6, "PBE0-D3(BJ)": -207.9, "r²SCAN-D4": -218.2, "CCSD(T)": -209.6, "range": "19.6 kJ/mol, 9% of their mean size", "signs": "agree"}, "of_which_zero_point_kJ_mol": 13.8, "entropy_at_298_K_J_mol_K": -89.1, "parting": ["Rh–Cl 2.29 Å, order 0.74"], "forming": ["H–Cl 1.64 Å, order 0.38"], "other_bonds_between_the_two": ["Rh–H 1.59 Å, order 0.57"], "charge_on_the_first_reactants_atoms_e": -0.07, "spin_on_them": 1.01, "structure_Å": "Rh 0.00 0.00 0.00; Cl 1.62 0.66 -1.29; Cl 0.58 -2.08 0.33; Cl -1.62 1.54 -0.53; H -0.99 0.19 -1.23"}], "lowest_complexes_found": [{"what": "the products' complex", "enthalpy_over_the_free_reactants_at_298_K_kJ_mol": {"ωB97M-V": -266.0, "PW6B95-D3(BJ)": -249.1, "PBE0-D3(BJ)": -246.4, "r²SCAN-D4": -220.9, "range": "45.1 kJ/mol, 18% of their mean size", "signs": "agree"}, "entropy_at_298_K_J_mol_K": -88.4, "parting": ["Rh–Cl 2.46 Å, order 0.43"], "forming": ["H–Cl 1.31 Å, order 0.87"], "charge_on_the_first_reactants_atoms_e": -0.13, "spin_on_them": 1.0}, {"what": "the reactants' complex", "enthalpy_over_the_free_reactants_at_298_K_kJ_mol": {"ωB97M-V": -238.4, "PW6B95-D3(BJ)": -246.9, "PBE0-D3(BJ)": -252.5, "r²SCAN-D4": -275.3, "range": "36.9 kJ/mol, 15% of their mean size", "signs": "agree"}, "entropy_at_298_K_J_mol_K": -94.8, "parting": ["Rh–Cl 2.15 Å, order 1.09"], "forming": ["H–Cl 2.61 Å, order 0.03"], "other_bonds_between_the_two": ["Rh–H 1.48 Å, order 0.91"], "charge_on_the_first_reactants_atoms_e": -0.03, "spin_on_them": 1.02}]}, {"whole_spin": "quartet", "tries": 264, "path": "The lowest found. A lower one may exist.", "stages": [{"saddle_between": "the reactants' complex and the products' complex, by descents in DFT", "imaginary_mode_cm-1": "627i", "enthalpy_over_the_free_reactants_at_298_K_kJ_mol": {"ωB97M-V": -155.5, "PW6B95-D3(BJ)": -166.2, "PBE0-D3(BJ)": -175.7, "r²SCAN-D4": -204.6, "CCSD(T)": -175.5, "range": "49.1 kJ/mol, 28% of their mean size", "signs": "agree"}, "of_which_zero_point_kJ_mol": 13.6, "entropy_at_298_K_J_mol_K": -83.2, "parting": ["Rh–Cl 2.29 Å, order 0.88"], "forming": ["H–Cl 1.98 Å, order 0.19"], "other_bonds_between_the_two": ["Rh–H 1.54 Å, order 0.76"], "charge_on_the_first_reactants_atoms_e": -0.07, "spin_on_them": 3.04, "structure_Å": "Rh 0.00 0.00 0.00; Cl 0.54 0.77 -2.00; Cl 1.36 -1.67 0.78; Cl -1.63 0.58 1.37; H 1.26 0.31 0.83"}]}], "rates": {"whole_spin": "doublet", "°C": [100, 200, 300, 400], "log10_rate_constant_cm3_per_molecule_and_s": {"ωB97M-V": [-8.7, -8.6, -8.6, -8.5], "PW6B95-D3(BJ)": [-8.7, -8.6, -8.6, -8.5], "PBE0-D3(BJ)": [-8.7, -8.6, -8.6, -8.5], "r²SCAN-D4": [-8.7, -8.6, -8.6, -8.5], "CCSD(T)": [-8.7, -8.6, -8.6, -8.5], "range": [0.0, 0.0, 0.0, 0.0]}, "ωB97M-V_log10_chance_per_collision": [0.0, 0.0, 0.0, 0.0], "ωB97M-V_limited_at_300_°C_by": "the reactants' meeting, so this is only a ceiling, and the need to line up can make the real rate far lower", "ωB97M-V_tunnelling_factor_at_the_highest_saddle": [1.0, 1.0, 1.0, 1.0]}, "doubts": ["Some of these results are doubtful; see the notes after them."], "notes_on_the_results": {"doubts": ["RhCl3 is lower as a triplet in PW6B95-D3(BJ) (3 kJ/mol) and PBE0-D3(BJ) (10 kJ/mol) and r²SCAN-D4 (23 kJ/mol), but every method's values are for the singlet.", "RhCl3 is lower as a quintet in r²SCAN-D4 (11 kJ/mol), but every method's values are for the singlet.", "CCSD(T) is unsure for RhCl2, whose T1 diagnostic is 0.056.", "CCSD(T) is unsure for the doublet saddle, whose T1 diagnostic is 0.052.", "The rate is the doublet path's, which the products in their lowest spins can reach only by a change of spin. That crossing wasn't calculated, and can make it far slower, unless they can first form in that spin at little cost.", "Its highest saddle lies below the free reactants in electronic energy, where transition-state theory overstates the rate. No barrier was sought on the way into the complex before it."]}, "run_times": ["search over shapes, conformers and spins, with the learned potential OrbMol-v2, 3 runs (2 to 4 atoms): 10 to 26 s each on 4 vCPUs (AMD EPYC, Intel Xeon).", "ωB97X-D3(BJ) relaxations and vibrations, and single points in four functionals, in PySCF, 2 runs (3 to 4 atoms): 610 to 2,170 s each on 16 vCPUs (AMD EPYC).", "ωB97X-D3(BJ) relaxations and vibrations, and single points in four functionals, in PySCF, 2 runs (1 to 2 atoms): 3 to 8 s each on 4 vCPUs (AMD EPYC).", "search for a reaction's path, with the learned potential OrbMol-v2, 4 runs (5 atoms): 51 to 195 s each on 16 vCPUs (AMD EPYC, Intel Xeon).", "ωB97X-D3(BJ) saddle search and vibrations, and single points in four functionals, in PySCF, 2 runs (5 atoms): 541 to 656 s each on 8 vCPUs (AMD EPYC).", "ωB97X-D3(BJ) relaxation of a complex, its vibrations, and single points in four functionals, in PySCF, 2 runs (5 atoms): 174 to 221 s each on 8 vCPUs (AMD EPYC).", "CCSD(T) in a triple-zeta basis, and MP2 in that and a quadruple-zeta one, in PySCF, 4 runs (3 to 5 atoms): 411 to 1,566 s each on 8 vCPUs (AMD EPYC).", "CCSD(T) in a triple-zeta basis, and MP2 in that and a quadruple-zeta one, in PySCF, 2 runs (1 to 2 atoms): 2 to 4 s each on 4 vCPUs (AMD EPYC)."]}